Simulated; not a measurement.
{"series": "Pairs of a vacancy of O with a defect on a site of La in rhombohedral LaAlO3, at the charge +1", "what_changes": "the partner", "about": "These values are gathered from the members' own records, and the series may have further members that aren't given here. A pair of members is compared in the methods that have both. The methods disagree on it if two put it in opposite orders, each by more than any stated margin, and it's otherwise too close to tell if one is within that margin. Signs are counted likewise. A percentage is null where the mean size is within the margin. Agreement between methods doesn't show that they're right.", "quantities": [{"quantity": "the relaxation volume with the Fermi level tied to the conduction band's edge, in Å³", "methods_and_checks": ["Plane-wave PAW DFT, from supercells' stresses, with each method on its own lattice. Against measurements, and as a share of their mean size, HSE06 missed the volumes of 12 dopants in Si, Ge, GaAs and diamond by 20% on average, the pressure shifts of 16 levels in Si, Ge, GaAs and InP by 19%, and the traceless dipoles of 6 defects in Si and diamond by 26%, with every clear sign right. Most of those levels' shifts are largely the band's own. No other host was checked, and so no oxide or nitride."], "members": [{"member": "Ca on a site of La", "HSE06": -3.9, "DD-r²SCAN": -4.1, "r²SCAN": -3.8}, {"member": "Sr on a site of La", "HSE06": -1.4, "DD-r²SCAN": -1.5, "r²SCAN": -1.1}, {"member": "a vacancy of La", "note": "This volume probably depends on the supercell.", "HSE06": 1.3, "DD-r²SCAN": 1.0, "r²SCAN": 1.2, "HSEsol": 0.6}], "agreement": {"margin": 0.7, "all methods": {"on_each_member's_sign": {"agree": 2, "disagree": 0, "too_close_to_tell": 1}, "on_each_pair's_order": {"agree": 3, "disagree": 0}}, "DD-r²SCAN against HSE06": {"on_each_member's_sign": {"agree": 3, "disagree": 0}, "on_each_pair's_order": {"agree": 3, "disagree": 0}, "mean_difference": -0.2, "mean_absolute_difference_as_percent_of_the_mean_size": 9.1, "mean_absolute_difference_in_changes_between_members_as_percent_of_their_mean_size": 3.8}, "r²SCAN against HSE06": {"on_each_member's_sign": {"agree": 3, "disagree": 0}, "on_each_pair's_order": {"agree": 3, "disagree": 0}, "mean_difference": 0.1, "mean_absolute_difference_as_percent_of_the_mean_size": 7.6, "mean_absolute_difference_in_changes_between_members_as_percent_of_their_mean_size": 7.7}}}]}